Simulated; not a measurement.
{"formula": "CdAt3", "space_group": "C2", "property": "relaxed structure and formation energy", "method": {"name": "r²SCAN+rVV10", "program": "our DFT code", "known_error": "On compounds with a large volume per atom in our tests, it missed measured formation enthalpies by 0.06 eV per atom and volumes by 1.7% on average."}, "notes": ["The values with spin–orbit coupling rest on a further run, with no atom moved. All the others leave it out. In our tests on six compounds, our DFT code and VASP differed by 0.01 eV per atom on average in the coupling's effect on the formation energy.", "The hull is built from a list of measured and predicted phases of these elements, in the same method. Most of those were relaxed by a learned potential and then loosely by DFT, which in a few left the potential's cell as it was.", "A label such as At1 counts that element's sites, in the structure's order.", "Our list of phases has no other structure of this formula, so none was compared.", "Nearly all the compounds of At from which the hull is built are copies of like elements' compounds, so a missing competing phase is likelier than usual.", "Spin–orbit coupling, left out unless a result names it, is strong in At. In our r²SCAN tests it raised four astatides' formation energies by 0.2 eV per At atom, lowered KAtF₄'s by as much, and narrowed the astatides' gaps by up to 0.9 eV.", "Astatine has no stable isotope, so this crystal is radioactive.", "The gap in r²SCAN+rVV10 is typically 20 to 30% too narrow, by our tests.", "With spin–orbit coupling a gap in r²SCAN+rVV10 is usually too narrow, so it needn't be nearer the real one than the gap without."], "values": {"formation_energy_eV_per_atom": -0.364, "energy_above_hull_meV_per_atom": 26, "band_gap_eV": 1.55, "gap_is_direct": false, "least_direct_gap_eV": 1.72, "density_g_per_cm3": 7.02, "volume_Å3_per_atom": 43.92, "magnetic_order": "none", "formation_energy_with_spin_orbit_eV_per_atom": -0.287, "band_gap_with_spin_orbit_eV": 0.84, "least_direct_gap_with_spin_orbit_eV": 0.97, "dimensions_of_bonding": 3, "is_polar": true, "nearest_neighbours_Å": {"Cd–At": 2.89, "At–At": 3.1}, "neighbours": {"Cd": "4 At (1 at 2.89, 2 at 2.90 and 1 at 2.91 Å) [CdAt₄ tetrahedron, angles 100 to 126°]", "At1": "2 Cd at 2.89 Å (95° apart)", "At2": "2 At at 3.10 Å (178° apart)", "At3": "2 Cd at 2.90 Å (99° apart)", "At4": "1 Cd at 2.91 Å and 1 At at 3.10 Å (Cd–At–At 93°)"}, "lowest_mixture_of_other_formulas": [{"formula": "CdAt2", "space_group": "R-3m", "share_of_atoms": 0.75, "formation_energy_eV_per_atom": -0.52, "structure_is_by_analogy": true}, {"formula": "At", "share_of_atoms": 0.25}], "energy_above_that_mixture_meV_per_atom": 26}, "structure": {"cell": {"a": 12.79, "b": 7.047, "c": 8.803, "beta": 117.65}, "sites": [["Cd", "4c", 0.1855, 0, 0.0818], ["At", "2a", 0, 0.724, 0], ["At", "2b", 0, 0.7497, 0.5], ["At", "4c", 0.1115, 0.2496, 0.7885], ["At", "4c", 0.2287, 0.2593, 0.3622]], "relaxed_in": "r²SCAN+rVV10", "before_relaxation": {"source": "a guess, made by putting other elements into another crystal's structure, with its cell estimated from like compounds, by learned potentials and a fit to DFT's volumes", "space_group": "C2", "cell": {"a": 13.638, "b": 6.832, "c": 9.722, "beta": 121.76}, "sites": [["Cd", "4c", 0.1856, 0, 0.0863], ["At", "2a", 0, 0.7143, 0], ["At", "2b", 0, 0.7528, 0.5], ["At", "4c", 0.1116, 0.2512, 0.8014], ["At", "4c", 0.2342, 0.2581, 0.3572]]}}, "notes_on_the_results": {"notes": ["DFT reaches this structure both by itself and after a learned potential has taken the relaxation's first steps. No distortion of lower symmetry was looked for, except any that an order of spins or orbitals brings, so the crystal may be unstable against one.", "The formation energy is relative to hcp Cd and solid At₂ (a calculated form, as the solid has never been made).", "The relaxed crystal is itself among the listed phases, one built by analogy with a form of CdI₃.", "No moments survive from a start with parallel spins.", "The band gap is indirect, from the zone-boundary point k = (1, 0, 0) to a point near k = (0.31, 0, −0.03). The least direct gap lies at the zone-boundary point k = (1, 0, 0). Here k is in the reciprocal axes of the conventional cell."]}, "run_times": {"relaxation_and_ground_state": ["The learned potential PET-MAD, first guess at the structure, which DFT may not use (8 atoms): 10 s on 4 vCPUs (Intel Xeon).", "Our DFT code, r²SCAN+rVV10 single point, 3 runs (8 atoms): from 39 s (3×3×3 k-mesh) to 2.7 min (30 k-points, spin-polarised) on 4 vCPUs (Intel Xeon), summing to 6.0 min.", "Our DFT code, r²SCAN+rVV10 relaxation, unconverged, 3 runs (8 atoms): from 6.7 min (30 k-points, 30 steps) to 19 min (120 k-points, 31 steps) on 16 vCPUs (Intel Xeon), summing to 34 min.", "Our DFT code, r²SCAN+rVV10 relaxation, 3 runs (8 atoms): from 3.0 min (30 k-points, 7 steps) to 11 min (30 k-points, 17 steps) on 4 vCPUs (Intel Xeon), summing to 22 min.", "Our DFT code, r²SCAN+rVV10 relaxation (8 atoms, 120 k-points, 2 steps): 64 s on 16 vCPUs (Intel Xeon).", "Our DFT code, r²SCAN+rVV10 single point with band energies (8 atoms, 30 k-points, bands at 67 k-points): 55 s on 16 vCPUs (Intel Xeon).", "Our DFT code, r²SCAN+rVV10 single point with band energies, 2 runs (8 atoms, 30 k-points): 71 s (bands at 22 k-points) and 96 s (bands at 39 k-points) on 4 vCPUs (Intel Xeon).", "Our DFT code, r²SCAN+rVV10+SOC single point with band energies, 2 runs (8 atoms, 3×3×3 k-mesh): 99 s (bands at 12 k-points) and 13 min (with a search for the band edges over many further k-points) on 16 vCPUs (Intel Xeon).", "Together these used 16 vCPU-hours."]}}